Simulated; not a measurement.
{"property": "how strain changes a point defect's energies", "host": "wurtzite GaN", "formula": "GaN", "defect": "Se on a site of N", "symbol": "Se_N", "method": "Plane-wave PAW DFT, in a supercell of 156 sites with one k-point away from Γ, Gaussian smearing of 0.01 eV and no symmetry, at 0 K and without vibrations, dispersion or spin–orbit coupling. Each charge starts from its own lowest site, structure and spin, which a search of many sites, rebonded shapes and random moves had found in r²SCAN and HSE06, without strain. HSE06 relaxed the atoms to 0.005 eV/Å without strain, and to 0.01 at each strain of the series. DD-r²SCAN and r²SCAN each moved the atoms again, without strain. Each method has its own lattice and elastic constants, and its cutoff's middle is 510 eV in HSE06, 570 eV in DD-r²SCAN and 570 eV in r²SCAN. DD-r²SCAN is a dielectric-dependent global hybrid on r²SCAN, whose 18.4% of exact exchange is the inverse of r²SCAN's optical permittivity. G₀W₀ gives only the slope of the host's gap, on r²SCAN's orbitals and lattice and among 6×6×2 k-points, and warned that its gap or screening isn't converged. Each relaxed cell was searched for lower electronic states. A strained one starts from the unstrained structure and magnetic order, so another form may come lower under strain. Dipoles come from the stress less the perfect supercell's, averaged over the defect's own symmetry. Charged formation energies have Kumagai and Oba's correction, with r²SCAN's static permittivity and its slope in the strain. Their dipoles take the band edge's own slope, in place of the program's estimated offset.", "known_error": "Against measurements, and as a share of their mean size, HSE06 missed the volumes of 12 dopants in Si, Ge, GaAs and diamond by 20% on average, the pressure shifts of 16 levels in Si, Ge, GaAs and InP by 19%, and the traceless dipoles of 6 defects in Si and diamond by 26%, with every clear sign right. Most of those levels' shifts are largely the band's own. No other host was checked, and so no oxide or nitride.", "definitions": "Strain and stress are positive in tension. The conventional cell's a lies along x and its b in the plane of x and y, and tensors are listed as xx, yy, zz, yz, xz and xy. The elastic dipole is minus the formation energy's slope in the strain, with the atoms' chemical potentials fixed. The relaxation volume is that energy's slope in the pressure, where 1 Å³ is 6.24 meV/GPa. It's the crystal's change of volume at a fixed number of sites. An atom's listed neighbours are only its nearest, and may leave out bonds that are over about a tenth longer. A charged defect's values depend on where its electrons go, and have the Fermi level tied to the valence band's top unless they name the conduction band. Where a strain splits either edge, dipoles and slopes take its mean, while the series takes the highest valence state and the lowest conduction one. Under biaxial strain the crystal is a film on the named plane with a free face, and under uniaxial stress a bar along the named direction with free sides, both by linear elasticity. The values hold only for the printed form and its copies under the host's symmetry. Any form on an unlike site or along an unlike bond (basal instead of along c, or the reverse) wasn't strained, though it can lie close in energy and have slopes of the other sign.", "notes": [], "host_crystal": {"space_group": "P6_3mc", "a_b_c_Å": {"HSE06": [3.185, 3.185, 5.178], "DD-r²SCAN": [3.171, 3.171, 5.157], "r²SCAN": [3.184, 3.184, 5.184]}, "volume_per_atom_Å3": {"HSE06": 11.37, "DD-r²SCAN": 11.23, "r²SCAN": 11.38}, "bulk_modulus_GPa": {"HSE06": 199, "DD-r²SCAN": 209, "r²SCAN": 196}, "elastic_constants_in_HSE06_GPa": {"C11": 368, "C12": 134, "C13": 96, "C33": 402, "C44": 101, "C66": 117}, "band_gap_eV": {"HSE06": 3.22, "DD-r²SCAN": 3.81, "r²SCAN": 2.37}, "gap_under_pressure_meV_per_GPa": {"HSE06": 38.6, "DD-r²SCAN": 37.6, "r²SCAN": 35.7, "G₀W₀": 46.2}, "dipole_to_add_per_unit_charge_for_the_conduction_band_in_HSE06_eV": [5.9, 5.9, 11.2, 0.0, 0.0, 0.0]}, "states": [{"charge": 1, "net_spin_μB": 0, "structure_in_HSE06": {"point_group_within_0.1_Å": "3m", "in_words": "One Se has 4 Ga at 2.32 to 2.34 Å, and lies on a site of N, which in the perfect crystal has 4 neighbours at a mean 1.95 Å. The host's other largest moves are Ga by 0.42 Å, Ga by 0.36 Å, Ga by 0.36 Å and Ga by 0.36 Å.", "nearest_atoms_Å": ["Se 0.00 0.00 0.00", "Ga 1.89 1.09 0.80", "Ga 0.00 -2.18 0.80", "Ga -1.89 1.09 0.80", "Ga 0.00 0.00 -2.34"]}, "Bader_charges_and_volumes_in_HSE06": "Se -0.94 e and 22.6 Å³; the perfect host's Ga +1.69 e and 9.1 Å³; the perfect host's N -1.69 e and 13.7 Å³", "elastic_dipole_eV": {"HSE06": [21.0, 21.0, 18.9, 0.0, 0.0, 0.0], "DD-r²SCAN": [21.8, 21.8, 19.6, 0.0, 0.0, 0.0], "r²SCAN": [21.2, 21.2, 18.9, 0.0, 0.0, 0.0]}, "relaxation_volume_Å3": {"HSE06": 16.4, "DD-r²SCAN": 16.2, "r²SCAN": 16.7}, "relaxation_volume_with_the_Fermi_level_at_the_conduction_band_Å3": {"HSE06": 22.6, "DD-r²SCAN": 22.2, "r²SCAN": 22.4}, "slopes_of_the_formation_energy": {"meV_per_%_of_biaxial_strain": {"(0 0 1)": {"HSE06": -330, "DD-r²SCAN": -341, "r²SCAN": -336}}, "meV_per_%_of_strain_under_uniaxial_stress": {"[1 0 0]": {"HSE06": -112, "DD-r²SCAN": -115, "r²SCAN": -113}}}}], "agreement_of_the_methods": "Each of the defect's volumes and slopes has 3 methods. Of the 4 that aren't close to zero, they agree on every sign, and their range is a median 3% of the largest size.", "series_in_HSE06": {"hydrostatic_pressure": {"volume_change_%": [-1.5, 0.0, 1.5], "pressure_GPa": [3.09, 0.0, -2.88], "band_gap_eV": [3.341, 3.225, 3.11], "charge_+1": {"change_in_formation_energy_meV": [309, 0, -300], "the_same_at_the_conduction_band_meV": [425, 0, -415], "mean_distance_from_Se_to_its_4_nearest_Ga_Å": [2.315, 2.325, 2.335]}}, "biaxial_strain_on_(0 0 1)": {"strain_%": [-2.0, -1.0, 0.0, 1.0, 2.0], "stress_GPa": [-9.77, -4.71, 0.0, 4.37, 8.4], "volume_change_per_unit_strain": 1.52, "band_gap_eV": [3.321, 3.282, 3.225, 3.094, 2.944], "rise_of_the_valence_top_beyond_its_mean_slope_meV": [15, 4, 0, 62, 137], "charge_+1": {"change_in_formation_energy_meV": [684, 336, 0, -265, -511], "the_same_at_the_conduction_band_meV": [781, 393, 0, -396, -792], "mean_distance_from_Se_to_its_4_nearest_Ga_Å": [2.304, 2.314, 2.325, 2.336, 2.348]}}, "uniaxial_stress_along_[1 0 0]": {"strain_%": [-1.0, 0.0, 1.0], "stress_GPa": [-3.15, 0.0, 3.02], "volume_change_per_unit_strain": 0.52, "band_gap_eV": [3.206, 3.225, 3.166], "rise_of_the_valence_top_beyond_its_mean_slope_meV": [39, 0, 36], "charge_+1": {"change_in_formation_energy_meV": [150, 0, -77], "the_same_at_the_conduction_band_meV": [131, 0, -136], "mean_distance_from_Se_to_its_4_nearest_Ga_Å": [2.321, 2.325, 2.329]}}}, "run_times": ["HSE06 relaxation and search for lower states of the perfect supercell, in the DFT code (156 atoms): 30 s on one H200.", "HSE06 relaxation and search for lower states, in the DFT code (156 atoms): 38 s on one H100.", "HSE06 relaxations and searches for lower states under strain of the perfect supercell, in the DFT code, 3 runs (156 atoms): 46 to 88 s each on one H200.", "HSE06 relaxations and searches for lower states under strain, in the DFT code (156 atoms): 197 s on one H100.", "DD-r²SCAN relaxation and search for lower states of the perfect supercell, in the DFT code (156 atoms): 40 s on one H200.", "DD-r²SCAN relaxation and search for lower states, in the DFT code (156 atoms): 42 s on one H100.", "r²SCAN relaxation and search for lower states of the perfect supercell, in the DFT code (156 atoms): 181 s on 8 vCPUs (AMD EPYC).", "r²SCAN relaxation and search for lower states, in the DFT code (156 atoms): 206 s on 8 vCPUs (Intel Xeon)."]}